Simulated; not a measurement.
{"property": "how strain changes a point defect's energies", "host": "monoclinic HfO2", "formula": "HfO2", "defect": "an interstitial Ag", "symbol": "Ag_i", "method": "Plane-wave PAW DFT, in a supercell of 144 sites with one k-point away from Γ, Gaussian smearing of 0.01 eV and no symmetry, at 0 K and without vibrations, dispersion or spin–orbit coupling. Each charge starts from its own lowest site, structure and spin, which a search of many sites, rebonded shapes and random moves had found in r²SCAN and HSE06, without strain. HSE06 relaxed the atoms to 0.005 eV/Å without strain, and to 0.01 at each strain of the series. DD-r²SCAN and r²SCAN each moved the atoms again, without strain. Each method has its own lattice and elastic constants, and its cutoff's middle is 510 eV in HSE06, 570 eV in DD-r²SCAN and 570 eV in r²SCAN. DD-r²SCAN is a dielectric-dependent global hybrid on r²SCAN, whose 22.0% of exact exchange is the inverse of r²SCAN's optical permittivity. Each relaxed cell was searched for lower electronic states, with an open shell's net spin held. A strained one starts from the unstrained structure and magnetic order, so another form may come lower under strain. Dipoles come from the stress less the perfect supercell's, averaged over the defect's own symmetry. Charged formation energies have Kumagai and Oba's correction, with r²SCAN's static permittivity and its slope in the strain. Their dipoles take the band edge's own slope, in place of the program's estimated offset.", "known_error": "Against measurements, and as a share of their mean size, HSE06 missed the volumes of 12 dopants in Si, Ge, GaAs and diamond by 20% on average, the pressure shifts of 16 levels in Si, Ge, GaAs and InP by 19%, and the traceless dipoles of 6 defects in Si and diamond by 26%, with every clear sign right. Most of those levels' shifts are largely the band's own. No other host was checked, and so no oxide or nitride.", "definitions": "Strain and stress are positive in tension. The conventional cell's a lies along x and its b in the plane of x and y, and tensors are listed as xx, yy, zz, yz, xz and xy. The elastic dipole is minus the formation energy's slope in the strain, with the atoms' chemical potentials fixed. The relaxation volume is that energy's slope in the pressure, where 1 Å³ is 6.24 meV/GPa. It's the crystal's change of volume at a fixed number of sites. An atom's listed neighbours are only its nearest, and may leave out bonds that are over about a tenth longer. A charged defect's values depend on where its electrons go, and have the Fermi level tied to the valence band's top unless they name the conduction band. Where a strain splits either edge, dipoles and slopes take its mean, while the series takes the highest valence state and the lowest conduction one. Under biaxial strain the crystal is a film on the named plane with a free face, and under uniaxial stress a bar along the named direction with free sides, both by linear elasticity. The values hold only for the printed form and its copies under the host's symmetry. Any form on an unlike site or along an unlike bond wasn't strained, though it can lie close in energy and have slopes of the other sign.", "notes": ["By the search it can also take the charge -1, at which it wasn't strained.", "All the methods share a supercell and k-point that needn't have the host's symmetry. Where an unpaired electron has nearly equal orbitals to choose from, that can pick one or turn the dipole."], "host_crystal": {"space_group": "P2_1/c", "a_b_c_Å": {"HSE06": [5.127, 5.174, 5.302], "DD-r²SCAN": [5.102, 5.164, 5.274], "r²SCAN": [5.113, 5.182, 5.295]}, "β_in_HSE06_degrees": 99.6, "volume_per_atom_Å3": {"HSE06": 11.56, "DD-r²SCAN": 11.42, "r²SCAN": 11.53}, "bulk_modulus_GPa": {"HSE06": 209, "DD-r²SCAN": 202, "r²SCAN": 195}, "elastic_constants_in_HSE06_GPa": {"C11": 358, "C12": 180, "C13": 107, "C15": 45, "C22": 421, "C23": 174, "C25": -9, "C33": 305, "C35": 2, "C44": 97, "C46": -11, "C55": 101, "C66": 141}, "band_gap_eV": {"HSE06": 5.72, "DD-r²SCAN": 6.59, "r²SCAN": 4.59}, "gap_under_pressure_meV_per_GPa": {"HSE06": 0.4, "DD-r²SCAN": 7.8, "r²SCAN": 5.4}, "dipole_to_add_per_unit_charge_for_the_conduction_band_in_HSE06_eV": [0.9, 1.7, -2.1, 0.0, -2.7, 0.0]}, "states": [{"charge": 3, "net_spin_μB": 0, "structure_in_HSE06": {"point_group_within_0.1_Å": "-1", "in_words": "One Ag lies between the sites, with 4 O at 1.95 Å and 2 Hf at 2.64 Å. The host's other largest moves are Hf by 0.37 Å and Hf by 0.37 Å.", "nearest_atoms_Å": ["Ag 0.00 0.00 0.00", "O -0.05 0.88 1.74", "O 0.05 -0.88 -1.74", "O -0.51 -1.68 0.84", "O 0.51 1.68 -0.84", "Hf -1.99 -0.22 1.72", "Hf 1.99 0.22 -1.72"]}, "Bader_charges_and_volumes_in_HSE06": "Ag +1.11 e and 11.8 Å³; the perfect host's Hf +2.77 e and 9.8 Å³; the perfect host's O -1.39 e and 12.5 Å³", "elastic_dipole_eV": {"HSE06": [12.8, 21.5, 16.8, 0.2, -4.5, 2.4], "DD-r²SCAN": [11.2, 22.1, 14.0, 0.4, -4.3, 2.6], "r²SCAN": [12.0, 21.6, 14.5, 0.5, -4.1, 2.3]}, "relaxation_volume_Å3": {"HSE06": 12.7, "DD-r²SCAN": 11.3, "r²SCAN": 12.2}, "relaxation_volume_with_the_Fermi_level_at_the_conduction_band_Å3": {"HSE06": 12.9, "DD-r²SCAN": 15.1, "r²SCAN": 14.8}, "slopes_of_the_formation_energy": {"meV_per_%_of_biaxial_strain": {"(0 0 1)": {"HSE06": -205, "DD-r²SCAN": -213, "r²SCAN": -211}}, "meV_per_%_of_strain_under_uniaxial_stress": {"[1 0 0]": {"HSE06": -46, "DD-r²SCAN": -35, "r²SCAN": -43}}}}, {"charge": 2, "net_spin_μB": 1, "structure_in_HSE06": {"point_group_within_0.04_Å": "-1", "in_words": "One Ag lies between the sites, with 4 O at 2.07 Å and 2 Hf at 2.60 Å. The host's other largest moves are Hf by 0.33 Å and Hf by 0.33 Å. The largest moments, in μB, are 0.40 on Ag, 0.14 on O, 0.14 on O and 0.14 on O.", "nearest_atoms_Å": ["Ag 0.00 0.00 0.00", "O 0.06 0.94 -1.84", "O -0.06 -0.94 1.84", "O 0.57 -1.77 -0.89", "O -0.56 1.77 0.89", "Hf 1.93 -0.22 -1.72", "Hf -1.93 0.22 1.72"]}, "Bader_charges_and_volumes_in_HSE06": "Ag +0.84 e and 12.8 Å³", "elastic_dipole_eV": {"HSE06": [11.0, 19.0, 15.7, -0.2, -5.5, -2.5], "DD-r²SCAN": [10.0, 19.5, 14.2, -0.4, -5.4, -2.6], "r²SCAN": [10.5, 19.0, 14.5, -0.4, -5.1, -2.3]}, "relaxation_volume_Å3": {"HSE06": 11.7, "DD-r²SCAN": 11.2, "r²SCAN": 11.8}, "relaxation_volume_with_the_Fermi_level_at_the_conduction_band_Å3": {"HSE06": 11.8, "DD-r²SCAN": 13.7, "r²SCAN": 13.5}, "slopes_of_the_formation_energy": {"meV_per_%_of_biaxial_strain": {"(0 0 1)": {"HSE06": -174, "DD-r²SCAN": -175, "r²SCAN": -173}}, "meV_per_%_of_strain_under_uniaxial_stress": {"[1 0 0]": {"HSE06": -43, "DD-r²SCAN": -39, "r²SCAN": -43}}}}, {"charge": 1, "net_spin_μB": 0, "structure_in_HSE06": {"point_group_within_0.1_Å": "1", "in_words": "One Ag lies between the sites, with 3 O at 2.13 to 2.21 Å, 2 O at 2.38 to 2.42 Å, 2 Hf at 2.58 to 2.66 Å and 2 Hf at 2.84 to 2.87 Å. The host's other largest moves are O by 0.35 Å and O by 0.31 Å.", "nearest_atoms_Å": ["Ag 0.00 0.00 0.00", "O 0.65 1.35 -1.51", "O 1.21 -1.69 -0.51", "O -1.87 -0.99 0.63", "O 0.52 -0.64 2.28", "O -0.01 1.99 1.30", "Hf -1.28 0.51 2.18", "Hf 2.38 0.06 -1.18", "Hf -0.70 -2.67 -0.68", "Hf -0.73 2.71 -0.62"]}, "Bader_charges_and_volumes_in_HSE06": "Ag +0.52 e and 13.4 Å³", "elastic_dipole_eV": {"HSE06": [11.4, 17.5, 14.6, 1.1, -4.1, -1.4], "DD-r²SCAN": [11.2, 18.0, 14.2, 1.0, -4.2, -1.4], "r²SCAN": [11.3, 17.7, 14.0, 1.1, -4.0, -1.3]}, "relaxation_volume_Å3": {"HSE06": 11.1, "DD-r²SCAN": 11.3, "r²SCAN": 11.5}, "relaxation_volume_with_the_Fermi_level_at_the_conduction_band_Å3": {"HSE06": 11.1, "DD-r²SCAN": 12.5, "r²SCAN": 12.4}, "slopes_of_the_formation_energy": {"meV_per_%_of_biaxial_strain": {"(0 0 1)": {"HSE06": -169, "DD-r²SCAN": -169, "r²SCAN": -168}}, "meV_per_%_of_strain_under_uniaxial_stress": {"[1 0 0]": {"HSE06": -48, "DD-r²SCAN": -51, "r²SCAN": -51}}}}], "levels": [{"transition": "(+3/+2)", "above_the_valence_band_eV": {"HSE06": 1.09, "DD-r²SCAN": 1.42, "r²SCAN": 0.53}, "growth_of_its_distance_from_the_valence_band_meV_per_GPa": {"HSE06": -6, "DD-r²SCAN": -1, "r²SCAN": -3}, "growth_of_its_distance_from_the_conduction_band_meV_per_GPa": {"HSE06": 7, "DD-r²SCAN": 9, "r²SCAN": 8}}, {"transition": "(+2/+1)", "above_the_valence_band_eV": {"HSE06": 1.51, "DD-r²SCAN": 1.94, "r²SCAN": 0.92}, "growth_of_its_distance_from_the_valence_band_meV_per_GPa": {"HSE06": -4, "DD-r²SCAN": 1, "r²SCAN": -1}, "growth_of_its_distance_from_the_conduction_band_meV_per_GPa": {"HSE06": 4, "DD-r²SCAN": 7, "r²SCAN": 7}}], "agreement_of_the_methods": "Each of the defect's volumes and slopes has 3 methods. Of the 15 that aren't close to zero, they agree on every sign, and their range is a median 11% of the largest size. They agree on the order of the charges' volumes.", "series_in_HSE06": {"hydrostatic_pressure": {"volume_change_%": [-1.5, 0.0, 1.5], "pressure_GPa": [3.05, 0.0, -3.16], "band_gap_eV": [5.732, 5.718, 5.723], "charge_+3": {"change_in_formation_energy_meV": [224, 0, -270], "the_same_at_the_conduction_band_meV": [265, 0, -256], "mean_distance_from_Ag_to_its_4_nearest_O_Å": [1.949, 1.952, 1.954]}, "charge_+2": {"change_in_formation_energy_meV": [216, 0, -242], "the_same_at_the_conduction_band_meV": [243, 0, -233], "mean_distance_from_Ag_to_its_4_nearest_O_Å": [2.064, 2.067, 2.071]}, "charge_+1": {"change_in_formation_energy_meV": [213, 0, -223], "the_same_at_the_conduction_band_meV": [226, 0, -218], "mean_distance_from_Ag_to_its_4_nearest_O_Å": [2.214, 2.214, 2.215]}, "(+3/+2)_above_the_valence_band_eV": [1.082, 1.09, 1.118], "(+2/+1)_above_the_valence_band_eV": [1.505, 1.508, 1.528]}, "biaxial_strain_on_(0 0 1)": {"strain_%": [-2.0, -1.0, 0.0, 1.0, 2.0], "stress_GPa": [-8.91, -4.41, 0.0, 4.24, 8.28], "volume_change_per_unit_strain": 1.08, "band_gap_eV": [5.882, 5.782, 5.718, 5.67, 5.63], "rise_of_the_valence_top_beyond_its_mean_slope_meV": [-37, -8, 0, -7, -28], "charge_+3": {"change_in_formation_energy_meV": [345, 190, 0, -216, -456], "the_same_at_the_conduction_band_meV": [836, 381, 0, -361, -721], "mean_distance_from_Ag_to_its_4_nearest_O_Å": [1.951, 1.951, 1.952, 1.952, 1.952]}, "charge_+2": {"change_in_formation_energy_meV": [318, 166, 0, -179, -370], "the_same_at_the_conduction_band_meV": [646, 294, 0, -275, -546], "mean_distance_from_Ag_to_its_4_nearest_O_Å": [2.07, 2.069, 2.067, 2.067, 2.067]}, "charge_+1": {"change_in_formation_energy_meV": [324, 165, 0, -172, -354], "the_same_at_the_conduction_band_meV": [488, 229, 0, -221, -442], "mean_distance_from_Ag_to_its_4_nearest_O_Å": [2.187, 2.199, 2.214, 2.23, 2.248]}, "(+3/+2)_above_the_valence_band_eV": [1.064, 1.066, 1.09, 1.127, 1.176], "(+2/+1)_above_the_valence_band_eV": [1.513, 1.507, 1.508, 1.515, 1.524]}, "uniaxial_stress_along_[1 0 0]": {"strain_%": [-1.0, 0.0, 1.0], "stress_GPa": [-2.48, 0.0, 2.59], "volume_change_per_unit_strain": 0.49, "band_gap_eV": [5.737, 5.718, 5.7], "charge_+3": {"change_in_formation_energy_meV": [41, 0, -50], "the_same_at_the_conduction_band_meV": [97, 0, -105], "mean_distance_from_Ag_to_its_4_nearest_O_Å": [1.953, 1.952, 1.95]}, "charge_+2": {"change_in_formation_energy_meV": [41, 0, -46], "the_same_at_the_conduction_band_meV": [78, 0, -82], "mean_distance_from_Ag_to_its_4_nearest_O_Å": [2.07, 2.067, 2.065]}, "charge_+1": {"change_in_formation_energy_meV": [49, 0, -48], "the_same_at_the_conduction_band_meV": [68, 0, -66], "mean_distance_from_Ag_to_its_4_nearest_O_Å": [2.215, 2.214, 2.213]}, "(+3/+2)_above_the_valence_band_eV": [1.09, 1.09, 1.095], "(+2/+1)_above_the_valence_band_eV": [1.517, 1.508, 1.506]}}, "run_times": ["HSE06 relaxation and search for lower states of the perfect supercell, in the DFT code (144 atoms): 42 s on one H200.", "HSE06 relaxation and search for lower states, in the DFT code, 3 runs (145 atoms): 38 to 46 s each on one H200.", "HSE06 relaxations and searches for lower states under strain of the perfect supercell, in the DFT code, 2 runs (144 atoms): 76 to 92 s each on one H200.", "HSE06 relaxations and searches for lower states under strain of the perfect supercell, in the DFT code (144 atoms): 138 s on one H100.", "HSE06 relaxations and searches for lower states under strain, in the DFT code, 3 runs (145 atoms): 220 to 301 s each on one H200.", "DD-r²SCAN relaxation and search for lower states of the perfect supercell, in the DFT code (144 atoms): 56 s on one H200.", "DD-r²SCAN relaxation and search for lower states, in the DFT code, 3 runs (145 atoms): 48 to 56 s each on one H200.", "r²SCAN relaxation and search for lower states of the perfect supercell, in the DFT code (144 atoms): 178 s on 16 vCPUs (AMD EPYC).", "r²SCAN relaxation and search for lower states, in the DFT code, 3 runs (145 atoms): 194 to 513 s each on 16 vCPUs (Intel Xeon)."]}